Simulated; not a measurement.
{"title": "Ta dissolved in CoSi₂", "series": ["Guests in CoSi₂, between the sites", "Guests in CoSi₂, on the Co site", "Guests in CoSi₂, on the Si site", "Ta in silicides, between the sites", "Ta in silicides, on a metal's site", "Ta in silicides, on a non-metal's site"], "method": "Plane-wave PAW DFT in our DFT code, in a neutral periodic cell of the ideal crystal, of fixed size, at 0 K, with no zero-point energy or spin–orbit coupling. The learned potential PET-OMat-S 1.0 proposed starting structures, and gives none of the values. r²SCAN relaxed them with quicker settings: a 2×2×2 k-mesh, a smearing of 0.2 eV, coarser grids, larger cores for a host's late metals, and plane waves that fade out around 390 eV. r²SCAN's energies are single points at those structures, on a 5×5×5 mesh (interpolated from a coarser one) with that cutoff at 510 eV and a search for lower electronic and magnetic states, and are extrapolated from a smearing of 0.1 eV to none. PBEsol, RPBE and optB86b-vdW gave single points on the coarse mesh, with spin only where r²SCAN has moments and with those structures stretched to each one's own lattice, and take r²SCAN's correction for the mesh. Tantalum has 13 valence electrons.", "definitions": "A solution energy is that of putting one guest atom in the crystal, and is positive where that costs energy. The guest comes from body-centred cubic Ta. A removed host atom goes to a reservoir at either of two limits. Each is where the host meets that pure element (hexagonal close-packed Co; diamond-cubic Si) or, if that comes first, where the other element's vacancies cost nothing. Each method has its own limits, which are named as in r²SCAN. These are outer bounds, which ignore antisites, the host's other compounds and any that the guest would form. A relaxation volume is by how much the defect would swell a free crystal, from the cell's pressure. The strain energy is roughly what that swelling would take off the solution energy, and hasn't been taken off. A route's highest saddle includes the making of any vacancy, and so is its activation energy in equilibrium, along its easiest direction. Routes and sites that aren't listed aren't compared, and may be lower.", "known_errors": "These solution energies haven't been checked against measurements. Interstitials' barriers in compounds haven't been checked against measurements. In tests, a final mesh 1.6 times as dense moved 9 solution energies by 0.03 eV on average (0.9% of their size, and 0.06 eV at most). Cells of twice the size moved 15 solution energies by 0.05 eV on average (1.4% of their size, and 0.19 eV at most). VASP in our DFT code's place moved 9 solution energies by 0.01 eV on average (0.3% of their size, and 0.03 eV at most).", "host": {"name": "CoSi₂", "structure": "fluorite", "space_group": "Fm-3m (225)", "r²SCAN lattice constants, Å": [5.316, 5.316, 5.316], "r²SCAN bulk modulus, GPa": 197, "supercell": "192 sites, at least 15.04 Å from their images", "formation energy, eV per atom": {"r²SCAN": -0.41, "PBEsol": -0.58, "RPBE": -0.41, "optB86b-vdW": -0.45}, "r²SCAN mean Bader charges, e": {"Co": -1.16, "Si": 0.58}, "r²SCAN chemical potentials, in eV from the pure elements'": {"Co-rich": {"Co": 0.0, "Si": -0.62}, "Si-rich": {"Co": -1.23, "Si": 0.0}}}, "sites": {"on the Co site": {"solution energy, eV": {"against pure Co": {"r²SCAN": 2.91, "PBEsol": 3.18, "RPBE": 2.81, "optB86b-vdW": 3.01}, "Co-rich": {"r²SCAN": 2.91, "PBEsol": 3.18, "RPBE": 2.81, "optB86b-vdW": 3.01}, "Si-rich": {"r²SCAN": 1.68, "PBEsol": 1.44, "RPBE": 1.57, "optB86b-vdW": 1.66}}, "agreement": "r²SCAN, PBEsol, RPBE and optB86b-vdW put its value against pure Co from 2.81 to 3.18 eV, a spread of 13% of r²SCAN's value.", "in r²SCAN": {"guest's nearest atoms' distances, Å": {"Si": [2.43, 2.43, 2.43, 2.43, 2.74, 2.74, 2.75, 2.75], "Co": [3.14, 3.14, 3.14, 3.14]}, "guest's Bader charge, e": 0.73, "guest's Bader volume, Å³": 15.0, "guest's moment, μB": 0.0, "relaxation volume, Å³": 12.4, "those distances in the perfect crystal, Å": {"Si": [2.3, 2.3, 2.3, 2.3, 2.3, 2.3, 2.3, 2.3]}, "guest's distance from the site, Å": 0.84, "largest move of a host atom, Å": 0.49, "strain energy of the fixed cell, eV": 0.04, "atoms around the guest (x y z from it, Å)": "Si -1.67 -0.59 1.67; Si 1.67 -0.59 -1.67; Si 1.67 -0.59 1.67; Si -1.67 -0.59 -1.67; Si -1.32 2.01 1.32; Si 1.32 2.01 -1.32; Si -1.32 2.02 -1.32; Si 1.32 2.02 1.32; Co 2.62 -1.74 0.00; Co 0.00 -1.74 2.62; Co -2.62 -1.74 0.00; Co 0.00 -1.74 -2.62"}}, "on the Si site": {"solution energy, eV": {"against pure Si": {"r²SCAN": 0.58, "PBEsol": 0.76, "RPBE": 0.47, "optB86b-vdW": 0.51}, "Co-rich": {"r²SCAN": -0.04, "PBEsol": -0.11, "RPBE": -0.15, "optB86b-vdW": -0.16}, "Si-rich": {"r²SCAN": 0.58, "PBEsol": 0.76, "RPBE": 0.47, "optB86b-vdW": 0.51}}, "agreement": "r²SCAN, PBEsol, RPBE and optB86b-vdW put its value against pure Si from 0.47 to 0.76 eV, a spread of 50% of r²SCAN's value.", "in r²SCAN": {"guest's nearest atoms' distances, Å": {"Co": [2.36, 2.36, 2.36, 2.36], "Si": [2.71, 2.71, 2.71, 2.71, 2.71, 2.71]}, "guest's Bader charge, e": 1.36, "guest's Bader volume, Å³": 13.1, "guest's moment, μB": 0.0, "relaxation volume, Å³": 8.7, "those distances in the perfect crystal, Å": {"Co": [2.3, 2.3, 2.3, 2.3], "Si": [2.66, 2.66, 2.66, 2.66, 2.66, 2.66]}, "guest's distance from the site, Å": 0.0, "largest move of a host atom, Å": 0.06, "strain energy of the fixed cell, eV": 0.02, "atoms around the guest (x y z from it, Å)": "Co -1.36 -1.36 -1.36; Co -1.36 1.36 1.36; Co 1.37 -1.36 1.36; Co 1.36 1.37 -1.36; Si 0.00 0.00 2.71; Si 0.00 2.71 0.00; Si 2.71 0.00 0.00; Si -2.71 0.00 0.00; Si 0.00 0.00 -2.71; Si 0.00 -2.71 0.00"}}, "added, as an interstitial": {"solution energy, eV": {"r²SCAN": 0.23, "PBEsol": 0.26, "RPBE": 0.24, "optB86b-vdW": 0.36}, "agreement": "r²SCAN, PBEsol, RPBE and optB86b-vdW put it from 0.23 to 0.36 eV, a spread of 57% of r²SCAN's value.", "in r²SCAN": {"form": "The guest lies off the sites, 2.3 Å from the nearest.", "guest's nearest atoms' distances, Å": {"Si": [2.52, 2.52, 2.52, 2.52, 2.52, 2.52, 2.52, 2.52], "Co": [2.63, 2.63, 2.63, 2.63, 2.63, 2.63]}, "guest's Bader charge, e": 1.1, "guest's Bader volume, Å³": 11.3, "guest's moment, μB": 0.0, "relaxation volume, Å³": 17.2, "atoms around the guest (x y z from it, Å)": "Si -1.45 1.46 1.46; Si -1.46 -1.46 1.45; Si 1.45 -1.46 -1.45; Si 1.46 -1.45 1.46; Si 1.46 1.46 -1.45; Si -1.46 1.45 -1.46; Si 1.45 1.45 1.45; Si -1.45 -1.45 -1.45; Co 0.00 2.63 0.00; Co 0.00 0.00 -2.63; Co -2.63 0.00 0.00; Co 0.00 0.00 2.63; Co 2.63 0.00 0.00; Co 0.00 -2.63 0.00", "strain energy of the fixed cell, eV": 0.08}}}, "compared": {"Co-rich": {"lowest of these sites": {"r²SCAN": "Si site", "PBEsol": "Si site", "RPBE": "Si site", "optB86b-vdW": "Si site"}, "each route's highest saddle over the guest on its lowest site, eV": {"as an interstitial": {"r²SCAN": 3.33, "PBEsol": 3.23, "RPBE": 3.19, "optB86b-vdW": 3.39}}}, "Si-rich": {"lowest of these sites": {"r²SCAN": "interstitial", "PBEsol": "interstitial", "RPBE": "interstitial", "optB86b-vdW": "interstitial"}, "each route's highest saddle over the guest on its lowest site, eV": {"as an interstitial": {"r²SCAN": 3.06, "PBEsol": 2.85, "RPBE": 2.8, "optB86b-vdW": 2.86}}}}, "run_times": ["r²SCAN relaxation of the perfect supercell, in our DFT code (192 atoms): 121 s on 16 vCPUs (AMD EPYC).", "r²SCAN single points at the full cutoff, on the fine mesh with a search for lower electronic states, and on the coarse mesh, in our DFT code, 6 runs (192 to 193 atoms): 710 to 1,309 s each on 32 vCPUs (AMD EPYC, Intel Xeon).", "single points in PBEsol, RPBE, optB86b-vdW, in our DFT code, 3 runs (192 atoms): 211 to 427 s each on 8 vCPUs (AMD EPYC).", "relaxations of a reference crystal or molecule in each functional, in our DFT code, 8 runs (1 to 8 atoms): 5 to 29 s each on 8 vCPUs (AMD EPYC).", "a search for single sites' forms with the learned potential PET-OMat-S 1.0, which only proposes structures, 2 runs (192 atoms): 84 to 123 s each on 4 vCPUs (AMD EPYC).", "r²SCAN relaxations of one site, in our DFT code, 2 runs (192 atoms): 389 to 399 s each on 8 vCPUs (AMD EPYC).", "a search for forms and paths with the learned potential PET-OMat-S 1.0, which only proposes structures (193 atoms): 1,917 s on 8 vCPUs (Intel Xeon).", "a stretch of the search for the lowest path, which is many r²SCAN relaxations and elastic bands, in our DFT code, 5 runs (193 atoms): 2,271 to 5,129 s each on 16 vCPUs (AMD EPYC).", "single points in PBEsol, RPBE, optB86b-vdW, in our DFT code (193 atoms): 1,872 s on 16 vCPUs (AMD EPYC)."]}